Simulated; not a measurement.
{"formula": "FrYS2", "space_group": "R-3m", "property": "effective masses", "method": {"name": "r²SCAN+rVV10 without spin–orbit coupling or phonons, as the bare bands' conductivity masses, averaged over each edge's carriers at 300 K", "program": "The DFT code and BoltzTraP2 26.3.1", "known_error": "In our tests against HSE06 with spin–orbit coupling, r²SCAN's mean masses were 8% off for the electrons of 12 semiconductors and 13% off for the holes of nine, which were mostly too light."}, "notes": ["A carrier's mass is the harmonic mean over directions.", "The distance to the next band is the least at one k-point, among the states within 0.1 eV of the edge.", "Spin–orbit coupling on its heavy atoms can change the masses markedly.", "Coordinates of k are in the reciprocal axes of the conventional cell.", "The remaining notes are on the crystal's structure and ground state.", "Nearly all the compounds of Fr from which the hull is built are copies of like elements' compounds, so a missing competing phase is likelier than usual.", "The gap in r²SCAN+rVV10 is typically 20 to 30% too narrow, by our tests."], "values": {"electron_mass_mₑ": 0.47, "electron_masses_by_direction_mₑ": {"in the ab plane": 0.43, "along c": 0.55}, "electron_density_of_states_mass_mₑ": 1.1, "effective_density_of_conduction_states_at_300_K_per_cm3": 3.1e+19, "conduction_bottom_at": "zone-boundary point k = (0, 0.5, 1)", "distance_to_the_next_conduction_band_eV": 1.92, "hole_mass_mₑ": 1.3, "hole_masses_by_direction_mₑ": {"in the ab plane": 1.2, "along c": 1.3}, "hole_density_of_states_mass_mₑ": 2.2, "effective_density_of_valence_states_at_300_K_per_cm3": 8.1e+19, "valence_top_at": "Γ", "distance_to_the_next_valence_band_eV": 0.0}, "structure": {"cell": {"a": 4.078, "c": 24.515}, "sites": [["Fr", "3a", 0, 0, 0], ["Y", "3b", 0, 0, 0.5], ["S", "6c", 0, 0, 0.2263]], "relaxed_in": "r²SCAN+rVV10", "starting_structure": "a guess, made by putting other elements into another crystal's structure, with its cell estimated from like compounds, by learned potentials and a fit to DFT's volumes"}, "ground_state": {"method": "r²SCAN+rVV10", "program": "dft", "energy_above_hull_meV_per_atom": 0, "magnetic_order": "none"}, "run_times": {"this_property": ["r²SCAN+rVV10 single point with band energies, 6 runs (4 atoms, 100 k-points): from 6 s (bands at 50 k-points) to 28 s (bands at 320 k-points) on 4 vCPUs, summing to 92 s.", "BoltzTraP2, band interpolation and Boltzmann transport (4 atoms, 4 bands, 762 irreducible k-points): 31 s on 4 vCPUs (AMD EPYC).", "Together these used 8.2 vCPU-minutes."]}}